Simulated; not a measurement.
{"property": "nucleation of a metal on a surface: a small cluster, flat against heaped", "metal": "Co", "atoms": 3, "substrate": "bare MgO(100)", "series": ["Co clusters on bare MgO(100), by the number of atoms", "Clusters of 3 atoms on bare MgO(100), by the metal", "Clusters of 3 Co atoms, by the substrate"], "slab": "The slab was cut from the bulk crystal, with 3 planes, of which the lowest is held. Its back is bare and relaxed. Its cell has 96 atoms.", "method": "Plane-wave PAW DFT, with a dipole correction, a 2×2 k-mesh shifted off Γ and 0.03 eV of Gaussian smearing, from which the energies are extrapolated to none. r²SCAN+rVV10 (cutoff 570 eV) chose the structures. PBEsol (510 eV) and rev-vdW-DF2 (510 eV) relaxed those again wherever they give a value, with no wider search. All are on r²SCAN+rVV10's lattice. In the DFT code each final energy had a search for lower electronic states with collinear spins, which doesn't try every magnetic order. There is no spin–orbit, zero-point or thermal term, and no vibrations were calculated. The free atom is in each method's lowest state, which needn't be the real atom's.", "search": "The learned potentials PET-MAD-S v1.6.0 and PET-OMat-S v1.0.0 (with D3) and a third one relaxed 370 random, grown and altered starts, and any that split or came within 4.3 Å of its periodic image was dropped. r²SCAN+rVV10 at 450 eV on a 1×1 k-mesh shifted off Γ began to relax 17 of their low structures, and went on with 7, of which 2 had the full settings. A potential also chose some of the relaxations' steps, but every structure here ends on DFT's own forces (at most 0.06 eV/Å, or 0.08 in the other relaxed methods).", "definitions": "A cluster is heaped if an atom sits on top of others, or stands over 1.2 Å above one and clearly further from the slab, so an upright one counts. Any other is called flat, and can be tilted, puckered or even three-dimensional. Either may be a saddle. One under which a bond of the slab has parted counts apart, as reacted. Reactions, alloying and defects weren't searched for. But for their difference, the energies are of the lower of flat and heaped, and a positive binding is a gain.", "known_errors": "This method missed our own marks against measurements. In r²SCAN+rVV10, dimers' binding on metals had a median error of 47% (0.09 eV; always guessing the measured median gives 34%), too strong in 6 of 14, with the right sign in 10 of 11 changes over 0.1 eV. Lone atoms' binding, nearly all on metals, had a median error of 26% (0.53 eV; always guessing the measured median gives 15%), too strong in 21 of 26, with the right sign in 48 of 62 changes over 0.1 eV. Whether the flat cluster of six is the lower gave the observed wetting in 50 of 59 pairs, and wrongly said 'wets' in 9 and 'does not wet' in 0, while guessing that metals alone are wetted gets 50. No nitride, silica or passivated face was among these. A search of twice the effort from another seed, on 25 random pairs of this sort, ended over 0.1 eV lower for 8 of 129 structures and as much higher for 1 (by at most 1.2 eV, or 11% of that one's binding against free atoms). It found 6 forms that the first hadn't, and missed 3. With a denser mesh (and a metal one layer thicker) or a wider sheet, the binding per atom of 12 clusters of four against free atoms moved by at most 0.09 eV (2%). Heaped less flat moved by at most 0.11 eV (10% of its mean size), but for one case whose new search missed the lowest heap, by 2.0 eV.", "note": "Its flat form's atoms differ in height by 1.1 Å, so that form isn't a level layer.", "energies_eV": {"heaped less flat, for the whole cluster (positive if flat is lower)": {"r²SCAN+rVV10": -0.22}, "binding per atom, against lone adatoms": {"r²SCAN+rVV10": 0.76, "PBEsol": 1.53, "rev-vdW-DF2": 1.33}, "binding of the last atom, against a lone adatom": {"r²SCAN+rVV10": 1.37, "PBEsol": 2.36, "rev-vdW-DF2": 2.11}, "energy per atom over the bulk metal": {"r²SCAN+rVV10": 2.53, "PBEsol": 2.73, "rev-vdW-DF2": 2.52}, "binding per atom, against free atoms": {"r²SCAN+rVV10": 2.36, "PBEsol": 3.09, "rev-vdW-DF2": 2.65}}, "agreement_on_the_sign": {"binding per atom, against lone adatoms": "all 3 methods agree"}, "changes_of_form": ["In PBEsol the flat cluster became heaped.", "In rev-vdW-DF2 the flat cluster became heaped."], "structures_in_r²SCAN+rVV10": {"surface_cell_ang": [[11.87, 0.0], [0.0, 11.87]], "flat": {"shape": "planar", "raised_atoms": 0, "distances_between_neighbours_ang": [2.16, 2.16, 2.56], "each_atom's_nearest_in_the_slab_ang": ["O 1.98", "O 1.89", "Mg 3.00"], "heights_over_the_clean_slab's_highest_atom_but_H_ang": [2.0, 1.88, 3.0], "largest_move_of_a_slab_atom_but_H_ang": 0.17, "bader_charge_e": -0.23, "atoms'_Hirshfeld_moments_muB": [2.4, 1.8, 2.5], "moment_of_the_cell_muB": 7.0, "highest_filled_and_lowest_empty_level_on_the_mesh_from_the_vacuum_eV": [-3.62, -2.72], "binding_within_the_cluster_lifted_off_and_frozen_eV": 4.24, "binding_of_that_frozen_cluster_to_the_slab_eV": 2.61, "distance_to_its_periodic_image_ang": 9.7, "atoms_from_its_middle_ang": ["Co -0.69 -1.19 -0.30", "Co -0.50 0.96 -0.41", "Co 1.19 0.23 0.71"], "nearest_slab_atoms_ang": ["O -0.68 1.45 -2.23", "O -0.62 -1.69 -2.21", "Mg 0.99 -0.17 -2.25", "Mg -2.24 -0.13 -2.28", "Mg 0.89 2.87 -2.31", "Mg -2.16 -3.15 -2.33", "Mg -2.17 2.90 -2.34", "Mg 0.89 -3.15 -2.33"]}, "heaped": {"shape": "planar", "raised_atoms": 1, "distances_between_neighbours_ang": [2.19, 2.19, 2.3], "each_atom's_nearest_in_the_slab_ang": ["O 1.88", "O 1.88", "O 4.02"], "heights_over_the_clean_slab's_highest_atom_but_H_ang": [1.88, 1.88, 3.75], "largest_move_of_a_slab_atom_but_H_ang": 0.16, "bader_charge_e": -0.24, "atoms'_Hirshfeld_moments_muB": [1.6, 1.6, 2.0], "moment_of_the_cell_muB": 5.0, "highest_filled_and_lowest_empty_level_on_the_mesh_from_the_vacuum_eV": [-3.25, -2.16], "binding_within_the_cluster_lifted_off_and_frozen_eV": 4.36, "binding_of_that_frozen_cluster_to_the_slab_eV": 2.71, "distance_to_its_periodic_image_ang": 9.6, "atoms_from_its_middle_ang": ["Co -1.15 0.02 -0.62", "Co 1.15 0.02 -0.62", "Co 0.00 -0.03 1.25"], "nearest_slab_atoms_ang": ["O -1.57 0.01 -2.45", "O 1.57 0.01 -2.45", "Mg 0.00 1.63 -2.47", "Mg 0.00 -1.61 -2.47", "Mg -3.03 1.54 -2.53", "Mg 3.03 1.54 -2.53", "Mg -3.03 -1.52 -2.53", "Mg 3.03 -1.52 -2.53"]}}, "lone_adatom": {"binding_against_the_free_atom_eV": {"r²SCAN+rVV10": 1.6, "PBEsol": 1.55, "rev-vdW-DF2": 1.32}, "in_r²SCAN+rVV10": {"each_atom's_nearest_in_the_slab_ang": ["O 1.90"], "heights_over_the_clean_slab's_highest_atom_but_H_ang": [1.99], "largest_move_of_a_slab_atom_but_H_ang": 0.09, "bader_charge_e": -0.11, "atoms'_Hirshfeld_moments_muB": [2.8], "moment_of_the_cell_muB": 3.0, "highest_filled_and_lowest_empty_level_on_the_mesh_from_the_vacuum_eV": [-4.06, -2.04]}}, "free_atom's_unpaired_electrons": {"r²SCAN+rVV10": 3.0, "PBEsol": 3.0, "rev-vdW-DF2": 3.0, "HSE06+D3(BJ)": 3.0}, "bulk_metal_cohesive_energy_eV": {"r²SCAN+rVV10": 4.89, "PBEsol": 5.82, "rev-vdW-DF2": 5.17}, "fcc_Co_over_the_hcp_that_is_the_reference_eV": {"r²SCAN+rVV10": -0.04, "PBEsol": 0.02, "rev-vdW-DF2": 0.02}, "clean_slab_in_r²SCAN+rVV10": {"band_edges_from_the_vacuum_on_a_2x2_mesh_through_Gamma_eV": [-5.46, -1.36]}, "other_runs": "Those of the lone adatom, the clean slab and the other references are in this pair's record of two atoms, and each smaller cluster's in its own.", "run_times": ["relaxations with a learned potential, and not DFT, 4 runs (99 atoms): 1 to 17 s each on one shared H100.", "search for a cluster's structures on the learned potential PET-MAD-S v1.6.0 (99 atoms): 519 s on 8 vCPUs (AMD EPYC).", "search for a cluster's structures on the learned potential PET-OMat-S v1.0.0 (99 atoms): 337 s on 8 vCPUs (AMD EPYC).", "r²SCAN+rVV10 points of a first look at a cluster, in the DFT code, 8 runs (99 atoms): 155 to 400 s each on 8 vCPUs (AMD EPYC).", "r²SCAN+rVV10 points of a first look at a cluster (first steps chosen on PET-MAD-S v1.6.0, corrected to them), in the DFT code, 4 runs (99 atoms): 206 to 334 s each on 8 vCPUs (AMD EPYC).", "r²SCAN+rVV10 points of a first look at a cluster (first steps chosen on PET-OMat-S v1.0.0, corrected to them), in the DFT code, 5 runs (99 atoms): 193 to 455 s each on 8 vCPUs (AMD EPYC).", "r²SCAN+rVV10 points that relax a cluster, in the DFT code (99 atoms): 1,527 s on 8 vCPUs (AMD EPYC).", "r²SCAN+rVV10 points that relax a cluster (first steps chosen on PET-OMat-S v1.0.0, corrected to them), in the DFT code, 4 runs (99 atoms): 162 to 1,542 s each on 8 vCPUs (AMD EPYC).", "r²SCAN+rVV10 points that relax a cluster (first steps chosen on PET-MAD-S v1.6.0, corrected to them), in the DFT code, 2 runs (99 atoms): 629 to 888 s each on 8 vCPUs (AMD EPYC).", "r²SCAN+rVV10 points that relax a cluster, with the search for lower states, in the DFT code (99 atoms): 1,156 s on 16 vCPUs (AMD EPYC).", "r²SCAN+rVV10 points that relax a cluster, with the search for lower states (first steps chosen on PET-MAD-S v1.6.0, corrected to them), in the DFT code (99 atoms): 2,788 s on 16 vCPUs (AMD EPYC).", "PBEsol points that relax a cluster, with the search for lower states, in the DFT code (99 atoms): 1,079 s on 16 vCPUs (AMD EPYC).", "rev-vdW-DF2 points that relax a cluster, with the search for lower states, in the DFT code (99 atoms): 1,873 s on 16 vCPUs (Intel Xeon).", "r²SCAN+rVV10 single points of a cluster lifted off its slab, with the search for lower states, in the DFT code, 2 runs (3 atoms): 527 to 744 s each on 8 vCPUs (AMD EPYC).", "PBEsol points that relax a cluster, with the search for lower states (first steps chosen on PET-MAD-S v1.6.0, corrected to them), in the DFT code (99 atoms): 788 s on 16 vCPUs (AMD EPYC).", "rev-vdW-DF2 points that relax a cluster, with the search for lower states (first steps chosen on PET-MAD-S v1.6.0, corrected to them), in the DFT code (99 atoms): 551 s on 16 vCPUs (AMD EPYC)."]}